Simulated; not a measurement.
{"property": "local vibrational modes of a defect", "host": "hexagonal La₂O₃", "formula": "La2O3", "defect": "Y on a site of La paired with an interstitial O", "symbol": "Y_La–O_i", "charge": "+2", "space_group_of_the_host": "P-3m1", "series": ["Local modes of an interstitial O paired with another defect, in hexagonal La₂O₃", "Local modes of Y_La–O_i in hexagonal La₂O₃, by charge", "Local modes of Y_La–O_i(+2) across hosts"], "method": "Every value is calculated by DFT, and not measured, in the plane-wave PAW program VASP 6.6.1, and is in the meta-GGA r²SCAN unless it's under another method's name. The cell has 70 sites, on the lattice of r²SCAN in our DFT code, with one mean-value k-point, a cutoff of 500 eV and the PAW files La_GW, O_GW_new and Y_sv. Its charge has a uniform background, and its forces no correction for that. Each run began with a rough one in PBEsol, from neutral atoms, whose mismatch in charge can set off a BRMIX warning there. The form and spin that it starts from were the lowest at this charge in HSE06, in a search of many sites, shapes and spins in our DFT code, on an earlier build, in which this charge is stable for some Fermi levels. That leaves out states whose carrier spreads into the host's bands. Such a search misses a lower form in about 4% of cases. r²SCAN relaxed that start, and moved each light atom (O#2 and O#1) by ±0.02 Å along three axes. The other force constants began as the perfect supercell's in r²SCAN, with guessed springs for new bonds. Those that a local mode needs were then calculated, by further moves along it, until at least 95% of it lay along calculated moves. That analysis is by our own code. To compare methods, the screened hybrid HSE06 and the GGAs PBEsol and RPBE were each set to relax the defect in that cell, and to move it there along the highest of those modes, up to three (only the highest of a degenerate set), allowing for a small change in their shape. All keep that one lattice. Each method's own would change its values. There is no dispersion term, spin–orbit coupling, temperature or zero-point expansion of the lattice.", "lab_check": "For modes of heavier atoms, r²SCAN passed a check against 45 measured lines in semiconductors, with none in an oxide. It found no mode for one. Its harmonic values of the rest were 2.0% off on average and 9% at worst, and its changes between defects in one host were 8% off, with the right sign in 269 of the 270 that were over 3%. HSE06 was about 2% off, and PBEsol and RPBE 3 to 4% too low. Over both H and heavier atoms, 45 isotope shifts were 4.6% off. Most of the measured lines were read in abstracts, reviews and tables, and no mode in a gap of the host's bands was among them.", "known_error": "In 95 defects in oxides, nitrides and other crystals with wide gaps, a cell of about twice this size changed local modes by 0.5% on average and 2.6% at most, but for one that relaxed otherwise. A 2×2×2 k-mesh changed those of about 120 defects by 0.2% on average and 3% at most. Harder PAW files at 950 eV changed 115 defects' modes by 0.5% on average and 7% at most. Moving every atom changed three defects' by at most 0.2%. A mode near a band's edge can count as local in one cell and not in another, and one can be missed if it's weakly localised, above all in a gap, or if it lies mostly on a displaced neighbour. Under 1,000 cm⁻¹ HSE06's values, which come from its forces, are now and then rough. ", "definitions": "A local mode here lies outside the perfect crystal's phonon bands (over 1% above their top, or in a gap and 2.5% clear of them), and has at least 30% of its kinetic energy on the light atoms and their neighbours. The defect's other atoms may have modes of their own, which are given apart, and only where they were calculated and lie over 2% above the bands. The point group is that of the atoms within about 3 Å of the defect, to 0.05 Å. Modes that it makes degenerate are given as one, at their mean, since the cell's shape and its k-points can split them, and can lower the point group too. Wavenumbers are harmonic unless they're called anharmonic, and are for each element's commonest isotope. Whether a mode shows in infrared absorption or Raman scattering isn't calculated. A light atom's force constants and own wavenumbers are with every other atom held, along its three principal axes, and aren't lines of a spectrum. Its quartiles are those of the wavenumbers among which its kinetic energy along that axis is shared once all atoms move. Inside the host's bands these are rough, since they rest mostly on the perfect crystal's force constants, and are no sharp lines. A small v is a vacancy.", "notes": ["In the search r²SCAN preferred a somewhat different structure, so in r²SCAN this one may be metastable.", "HSE06 has no values, as by our test it relaxed to another structure, or put the unpaired electrons elsewhere.", "RPBE has no values, as by our test it relaxed to another structure, or put the unpaired electrons elsewhere."], "structure_in_r²SCAN": {"shape": "One O lies between the sites, with 1 O at 1.47 Å, 1 Y at 2.31 Å and 3 La at 2.44 to 2.97 Å. One O lies between the sites, with 1 O at 1.47 Å, 1 Y at 2.32 Å and 3 La at 2.50 to 3.18 Å. One Y lies 0.42 Å from a 7-fold site of La, with 6 O at 2.20 to 2.32 Å. A 4-fold site of O is empty, 2.07 Å from the O, 2.15 Å from the O and 2.73 Å from the Y.", "point_group": "C1", "atoms_Å": {"O#1": "0.000 0.000 0.000", "O#2": "-2.089 3.060 1.041", "O#3": "-0.823 0.906 0.810", "O#4": "-2.284 4.043 -0.037", "Y#5": "0.080 2.803 1.798", "La#6": "-4.423 2.635 1.593", "La#7": "-0.238 -2.081 -1.389", "La#8": "1.671 -0.823 1.765", "La#9": "1.723 1.441 -1.371", "La#10": "-2.250 1.478 -1.279", "La#11": "-2.263 -0.999 1.564", "La#12": "-2.184 5.947 1.716"}, "largest_force_left_eV/Å": 0.01}, "electrons_in_r²SCAN": {"net_spin_μB": 0, "least_gap_within_one_spin_at_the_k_point_eV": 3.78, "energies_of_other_net_spins_above_it_unrelaxed_eV": {"2 μB": 3.47}}, "top_of_the_host's_phonon_bands_in_r²SCAN": "552 cm⁻¹, from the force constants of a perfect cell of 120 sites. Those lack the long-range field of the longest longitudinal optical waves, which may lie higher, or in a gap. Without that field a gap among the optical bands can also close, and a mode in it then isn't listed.", "local_modes": [{"r²SCAN_wavenumber_cm⁻¹": 919, "degeneracy": 1, "lies": "67% above the host's phonon bands", "shares_of_its_kinetic_energy": {"O#3": 0.31, "O#1": 0.31, "O#4": 0.19, "O#2": 0.19}, "moves_for_a_longest_of_1": {"O#1": "0.53 -0.63 -0.56", "O#2": "0.17 -0.53 0.55", "O#3": "-0.50 0.66 0.56", "O#4": "-0.12 0.52 -0.58"}, "changes_of_bonds_with_those_moves": {"O#2–O#4": 1.57, "O#2–Y#5": -0.41, "O#2–La#10": 0.16, "O#2–La#12": 0.39, "O#1–O#3": 1.99, "O#1–La#7": -0.79, "O#1–La#8": -0.16, "O#1–La#9": -0.29, "O#1–La#11": 0.49, "O#1–La#10": 0.47}, "direction_of_O#1's_move": "56° from the c axis", "isotopes_in_r²SCAN": [{"change": "¹⁸O in place of ¹⁶O at O#2 and O#1", "wavenumber_cm⁻¹": 893, "shift_cm⁻¹": -25.6}], "by_method_cm⁻¹": {"r²SCAN": 919, "PBEsol": 905}, "methods'_range_as_%_of_their_mean": 1.5}, {"r²SCAN_wavenumber_cm⁻¹": 912, "degeneracy": 1, "lies": "65% above the host's phonon bands", "shares_of_its_kinetic_energy": {"O#4": 0.32, "O#2": 0.3, "O#1": 0.2, "O#3": 0.18}, "moves_for_a_longest_of_1": {"O#1": "-0.42 0.51 0.44", "O#2": "0.17 -0.64 0.71", "O#3": "0.38 -0.49 -0.43", "O#4": "-0.16 0.66 -0.74"}, "changes_of_bonds_with_those_moves": {"O#2–O#4": 1.97, "O#2–Y#5": -0.47, "O#2–La#6": -0.11, "O#2–La#10": 0.24, "O#2–La#12": 0.46, "O#1–O#3": -1.55, "O#1–La#7": 0.63, "O#1–La#8": 0.13, "O#1–La#9": 0.23, "O#1–La#11": -0.39, "O#1–La#10": -0.38}, "direction_of_O#2's_move": "43° from the c axis", "isotopes_in_r²SCAN": [{"change": "¹⁸O in place of ¹⁶O at O#2 and O#1", "wavenumber_cm⁻¹": 886, "shift_cm⁻¹": -25.6}], "by_method_cm⁻¹": {"r²SCAN": 912, "PBEsol": 899}, "methods'_range_as_%_of_their_mean": 1.5}], "light_atoms_in_r²SCAN": [{"atom": "O#2", "neighbours_Å": {"O#4": 1.472, "Y#5": 2.312, "La#6": 2.436, "La#10": 2.812, "La#12": 2.966}, "principal_axes": [{"axis": "-0.28 0.66 -0.70", "force_constant_eV/Å²": 25.5, "own_wavenumber_cm⁻¹": 659, "quartiles_cm⁻¹": [160, 490, 910]}, {"axis": "0.96 0.21 -0.18", "force_constant_eV/Å²": 10.2, "own_wavenumber_cm⁻¹": 417, "quartiles_cm⁻¹": [390, 410, 490]}, {"axis": "-0.03 0.72 0.70", "force_constant_eV/Å²": 1.76, "own_wavenumber_cm⁻¹": 173, "quartiles_cm⁻¹": [80, 110, 190]}]}, {"atom": "O#1", "neighbours_Å": {"O#3": 1.468, "La#7": 2.513, "La#8": 2.567, "La#9": 2.631, "La#11": 2.927, "La#10": 2.981}, "principal_axes": [{"axis": "-0.51 0.65 0.56", "force_constant_eV/Å²": 26.9, "own_wavenumber_cm⁻¹": 676, "quartiles_cm⁻¹": [260, 910, 920]}, {"axis": "0.59 -0.20 0.78", "force_constant_eV/Å²": 5.16, "own_wavenumber_cm⁻¹": 296, "quartiles_cm⁻¹": [270, 280, 310]}, {"axis": "0.62 0.73 -0.28", "force_constant_eV/Å²": 3.38, "own_wavenumber_cm⁻¹": 240, "quartiles_cm⁻¹": [200, 220, 260]}]}], "bonds_by_method_Å": {"O#2–O#4": {"r²SCAN": 1.472, "PBEsol": 1.464}, "O#1–O#3": {"r²SCAN": 1.468, "PBEsol": 1.462}}, "host_crystal": {"primitive_cell_Å": ["3.9352 0.0000 0.0000", "-1.9676 3.4080 0.0000", "0.0000 0.0000 6.1270"], "supercell_matrices": {"70 sites": [[2, -1, 0], [-1, -3, -1], [1, 3, -1]]}}, "run_times": ["r²SCAN relaxation, force constants and local modes, in VASP, in the small cell (71 atoms): 9,734 s on 16 vCPUs (Intel Xeon).", "HSE06 relaxation and displacements, in VASP, in the small cell (71 atoms): 15,951 s on 32 vCPUs (AMD EPYC).", "PBEsol relaxation and displacements, in VASP, in the small cell (71 atoms): 1,434 s on 16 vCPUs (AMD EPYC).", "RPBE relaxation and displacements, in VASP, in the small cell (71 atoms): 3,442 s on 16 vCPUs (AMD EPYC).", "r²SCAN single point at another spin, in VASP, in the small cell (71 atoms): 349 s on 16 vCPUs (AMD EPYC)."]}